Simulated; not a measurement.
{"formula": "Rb2Tl2PtO6", "space_group": "C2/m", "property": "orbital make-up of the electronic states", "method": {"name": "r²SCAN, with Löwdin's projections of the states", "program": "our DFT code", "known_error": "In our tests on 61 crystals, our DFT code and VASP agreed within 0.05 eV on a centre and 1 point on a share nine times in ten, but another choice of orbitals often changes a share by 10 to 60% of itself, and typically moves a centre by 0.1 eV, or by 0.3 for an early metal's d and 0.7 for a metal's p."}, "notes": ["Our DFT code projects the states on free atoms' orbitals, made orthogonal by Löwdin's method, and our own script averages over energy, so counts and shares are approximate.", "A shell's centre is the mean energy of the middle 80% of its filled states, over all its element's atoms, and its marks are the means around their 10% and 90% points. Its count includes its share of the bonds, so a formally empty shell has one too.", "What a shell has below the lowest energy that is counted, as in the 2s bands of N, O and F, is left out, so its count can be short.", "Energies are from the valence-band top, and states are counted down to −12 eV, or −17 for Rb 4p and Tl 6s. A shell may have gaps between its marks, so its centre is a mean and needn't be a level. Weight in a distant band can pull a mark far out, and the centre too.", "The shares of the highest filled and the lowest empty state are means over any states that are degenerate with them. Those within 0.3 eV can differ, since a flatter band nearby can outweigh that state.", "The rest of the states lies in shells that aren't named, such as most elements' outer s, or in no orbital, as between the atoms. At the lowest empty state it is so large that the named shells are a poor description. Most metals' empty p shells aren't projected on, so their neighbours' counts and shares take in part of that weight.", "These states are calculated without spin–orbit coupling, which would split Pt 5d, Rb 4p and Tl 6p.", "The remaining notes are on the crystal's structure and ground state.", "In our tests on compounds of Rh, Ir, Pd, Pt or Au with oxygen or a halogen, the gap in r²SCAN was typically 30 to 50% narrower than HSE06's, which may itself be too wide."], "structure": {"cell": {"a": 5.859, "b": 9.963, "c": 6.724, "beta": 107.17}, "sites": [["Rb", "4g", 0, 0.1701, 0], ["Tl", "4h", 0, 0.3349, 0.5], ["Pt", "2c", 0, 0, 0.5], ["O", "4i", 0.2352, 0, 0.3332], ["O", "8j", 0.204, 0.1483, 0.6684]], "relaxed_in": "r²SCAN", "starting_structure": "a guess, made by putting other elements into another crystal's structure, and relaxing or resizing it with learned potentials"}, "values": {"filled_shells": {"Rb 4p": {"electrons_per_atom": 5.9, "centre_eV": -10.48, "lower_mark_eV": -11.2, "upper_mark_eV": -10.0}, "Tl 6s": {"electrons_per_atom": 0.9, "centre_eV": -5.2, "lower_mark_eV": -6.4, "upper_mark_eV": -1.8}, "Tl 6p": {"electrons_per_atom": 0.7, "centre_eV": -3.41, "lower_mark_eV": -7.0, "upper_mark_eV": -0.9}, "Pt 5d": {"electrons_per_atom": 7.6, "centre_eV": -3.49, "lower_mark_eV": -5.8, "upper_mark_eV": -0.3}, "O 2p": {"electrons_per_atom": 4.9, "centre_eV": -2.72, "lower_mark_eV": -5.8, "upper_mark_eV": -0.8}}, "shares_within_0.3_eV_of_the_valence_band_top_percent": {"O 2p": 54, "Pt 5d": 39, "Tl 6p": 3, "the rest": 3}, "shares_within_0.3_eV_of_the_conduction_band_bottom_percent": {"O 2p": 37, "Tl 6s": 16, "Pt 5d": 8, "the rest": 39}, "shares_of_the_highest_filled_state_percent": {"O 2p": 61, "Pt 5d": 35, "the rest": 3}, "shares_of_the_lowest_empty_state_percent": {"O 2p": 33, "Tl 6s": 13, "Pt 5d": 10, "the rest": 45}}, "ground_state": {"method": "r²SCAN", "program": "our DFT code", "energy_above_hull_meV_per_atom": 0, "magnetic_order": "none"}, "notes_on_the_results": {"notes": ["The highest energy at which Rb 4p holds most of the states is −9.89 eV, with no empty range between that and the next filled states."]}, "run_times": {"this_property": ["Our DFT code, r²SCAN single point with density of states (11 atoms, 100 k-points, 1,296-point k-mesh for the density of states): 40 s on 16 vCPUs (Intel Xeon)."]}}